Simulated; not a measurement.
{"formula": "Cu6NbVTe8", "space_group": "P-42m", "property": "orbital make-up of the electronic states", "method": {"name": "r²SCAN+rVV10, with Löwdin's projections of the states", "program": "our DFT code", "known_error": "In our tests on 61 crystals, our DFT code and VASP agreed within 0.05 eV on a centre and 1 point on a share nine times in ten, but another choice of orbitals often changes a share by 10 to 60% of itself, and typically moves a centre by 0.1 eV, or by 0.3 for an early metal's d and 0.7 for a metal's p."}, "notes": ["Our DFT code projects the states on free atoms' orbitals, made orthogonal by Löwdin's method, and our own script averages over energy, so counts and shares are approximate.", "A shell's centre is the mean energy of the middle 80% of its filled states, over all its element's atoms, and its marks are the means around their 10% and 90% points. Its count includes its share of the bonds, so a formally empty shell has one too.", "Energies are from the valence-band top, and states are counted down to −12 eV, or −17 for Nb 4d, V 3d, Te 5s and Te 5p. A shell may have gaps between its marks, so its centre is a mean and needn't be a level. Weight in a distant band can pull a mark far out, and the centre too.", "The shares of the highest filled and the lowest empty state are means over any states that are degenerate with them. Those within 0.3 eV can differ, since a flatter band nearby can outweigh that state.", "The rest of the states lies in shells that aren't named, such as most elements' outer s, or in no orbital, as between the atoms. Most metals' empty p shells aren't projected on, so their neighbours' counts and shares take in part of that weight.", "These states are calculated without spin–orbit coupling, which would split Te 5p.", "The remaining notes are on the crystal's structure and ground state.", "r²SCAN+rVV10 puts Cu's and Ag's filled d levels too high, so such a compound's gap is typically 0.6 to 1.1 eV too narrow, and can close."], "structure": {"cell": {"a": 5.877, "c": 11.739}, "sites": [["Cu", "2e", 0.5, 0, 0], ["Cu", "2f", 0.5, 0, 0.5], ["Cu", "2g", 0, 0, 0.2506], ["Nb", "1a", 0, 0, 0], ["V", "1c", 0, 0, 0.5], ["Te", "4n", 0.252, 0.252, 0.3745], ["Te", "4n", 0.2606, 0.2606, 0.8691]], "relaxed_in": "r²SCAN+rVV10", "starting_structure": "a guess, made by putting other elements into another crystal's structure, and relaxing or resizing it with learned potentials"}, "values": {"filled_shells": {"Cu 3d": {"electrons_per_atom": 9.8, "centre_eV": -2.73, "lower_mark_eV": -3.8, "upper_mark_eV": -1.5}, "Nb 4d": {"electrons_per_atom": 4.4, "centre_eV": -2.68, "lower_mark_eV": null, "upper_mark_eV": -0.9}, "V 3d": {"electrons_per_atom": 4.0, "centre_eV": -1.89, "lower_mark_eV": -4.7, "upper_mark_eV": -0.6}, "Te 5s": {"electrons_per_atom": 1.8, "centre_eV": -11.46, "lower_mark_eV": -12.1, "upper_mark_eV": -7.3}, "Te 5p": {"electrons_per_atom": 4.5, "centre_eV": -3.04, "lower_mark_eV": -5.0, "upper_mark_eV": -0.8}}, "shares_within_0.3_eV_of_the_valence_band_top_percent": {"Te 5p": 69, "Cu 3d": 25, "V 3d": 1, "the rest": 4}, "shares_within_0.3_eV_of_the_conduction_band_bottom_percent": {"V 3d": 56, "Te 5p": 22, "Nb 4d": 8, "Cu 3d": 7, "Te 5s": 1, "the rest": 6}, "shares_of_the_highest_filled_state_percent": {"Te 5p": 72, "Cu 3d": 25, "the rest": 4}, "shares_of_the_lowest_empty_state_percent": {"V 3d": 65, "Te 5p": 18, "Cu 3d": 8, "Nb 4d": 3, "Te 5s": 1, "the rest": 5}}, "ground_state": {"method": "r²SCAN+rVV10", "program": "our DFT code", "energy_above_hull_meV_per_atom": 0, "magnetic_order": "none"}, "notes_on_the_results": {"notes": ["Part of Nb 4d lies far down, among the s bands, which pull its lower mark down to −6.7 eV, so that isn't given as a value."]}, "run_times": {"this_property": ["Our DFT code, r²SCAN+rVV10 single point with density of states (16 atoms, 75 k-points, 500-point k-mesh for the density of states): 63 s on 16 vCPUs (AMD EPYC)."]}}